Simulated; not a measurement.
{"series": "Local modes of P_Si–v_Si(-1) across hosts", "what_changes": "the host", "about": "These values are gathered from the members' own records, and the series may have further members that aren't given here. A pair of members is compared in the methods that have both. The methods disagree on it if two put it in opposite orders, each by more than any stated margin, and it's otherwise too close to tell if one is within that margin. Signs are counted likewise. A percentage is null where the mean size is within the margin. Agreement between methods doesn't show that they're right.", "quantities": [{"quantity": "the harmonic wavenumber of the highest local vibrational mode of the defect's light atoms and their neighbours, in cm⁻¹", "methods_and_checks": ["Plane-wave PAW DFT in VASP, by finite displacements, in cells of 64 to 224 sites. Each method relaxes the defect itself, on one fixed lattice. A mode counts as local only outside the host's phonon bands, so a defect with none may still vibrate faster than one whose mode lies in a gap between them. Another method's value is for the mode that is highest in r²SCAN, though it may not be that method's own highest. It's r²SCAN's value times their ratio, which may be from a smaller cell or fewer k-points. A small v is a vacancy. For modes of heavier atoms, r²SCAN passed a check against 45 measured lines in semiconductors, with none in an oxide. It found no mode for one. Its harmonic values of the rest were 2.0% off on average and 9% at worst, and its changes between defects in one host were 8% off, with the right sign in 269 of the 270 that were over 3%. HSE06 was about 2% off, and PBEsol and RPBE 3 to 4% too low."], "members": [{"member": "3C-SiC", "note": "In r²SCAN it lies 3% above the host's phonon bands, but so near them that the longest longitudinal optical waves, which the cell lacks, may reach it. The light atom with the largest share is P (13%), which is nearest to C at 1.70 Å and C at 1.85 Å.", "r²SCAN": 992.0, "HSE06": 1003.0, "PBEsol": 979.0, "RPBE": 975.0}, {"member": "4H-SiC", "note": "In r²SCAN it lies 7% above the host's phonon bands. The light atom with the largest share is P (13%), which is nearest to C at 1.70 Å and C at 1.84 Å.", "r²SCAN": 1026.0, "HSE06": 1038.0, "PBEsol": 1011.0, "RPBE": 1009.0}], "agreement": {"margin": 10.0, "all methods": {"on_each_member's_sign": {"agree": 2, "disagree": 0}, "on_each_pair's_order": {"agree": 1, "disagree": 0}}, "HSE06 against r²SCAN": {"on_each_member's_sign": {"agree": 2, "disagree": 0}, "on_each_pair's_order": {"agree": 1, "disagree": 0}, "mean_difference": 11.5, "mean_absolute_difference_as_percent_of_the_mean_size": 1.1, "mean_absolute_difference_in_changes_between_members_as_percent_of_their_mean_size": 2.9}, "PBEsol against r²SCAN": {"on_each_member's_sign": {"agree": 2, "disagree": 0}, "on_each_pair's_order": {"agree": 1, "disagree": 0}, "mean_difference": -14.0, "mean_absolute_difference_as_percent_of_the_mean_size": 1.4, "mean_absolute_difference_in_changes_between_members_as_percent_of_their_mean_size": 5.9}, "RPBE against r²SCAN": {"on_each_member's_sign": {"agree": 2, "disagree": 0}, "on_each_pair's_order": {"agree": 1, "disagree": 0}, "mean_difference": -17.0, "mean_absolute_difference_as_percent_of_the_mean_size": 1.7, "mean_absolute_difference_in_changes_between_members_as_percent_of_their_mean_size": 0.0}}}]}